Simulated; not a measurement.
{"reaction": "MoOCl3 + HI → Mo(OH)Cl3I", "what": "Addition in the gas: the H–I bond of HI adds across Mo=O, with I going to Mo.", "about": "One reaction of two uncharged molecules in the gas. The first is a precursor for atomic layer or chemical vapour deposition, a fragment of one or the product of its earlier exchanges, and the other a co-reactant, etchant, by-product or radical that it may meet. Such reactions run where doses overlap, and are only analogues of those on a surface. The reaction was listed by rule, so the same pair may react faster in another way, and its molecules may never have been made. Each is taken as a monomer, though some, such as BH3 and many of Al's, dimerise. Formulas show which atoms are joined, and no multiple bonds.", "method": {"program": "PySCF 2.15.1, in Gaussian basis sets with density fitting. Elements beyond Kr have scalar-relativistic core potentials, and lighter ones no relativity.", "search": "The learned potential OrbMol-v2 searched each molecule's shapes, conformers and spins. It sought the path from random guesses with the bonds half made, and by drawing the free molecules together, and followed each saddle down on both sides. Isomers of one complex are taken to interconvert freely.", "structures": "The lowest few forms of each molecule and the lowest path's saddles were relaxed in ωB97X-D3(BJ), in def2-TZVP with def2-SVP on C and H. So were that path's intermediates, and the reactants' complex and the deepest one where the potential binds them by over 34 kJ/mol, in one whole spin. That functional also gave the harmonic vibrations (by finite differences), the dipoles, the Mayer bond orders and the Hirshfeld charges, whose free atoms are spherical, spin-restricted Hartree–Fock ones.", "energies": "Single points on those structures in def2-TZVPD, with no counterpoise correction. ωB97M-V is the main method, and each molecule has the spin that is lowest in it. Open shells are unrestricted, and so is a singlet saddle, pair's complex or molecule with a partly filled d shell, where ωB97X-D3(BJ) finds that lower. Those states were tested for stability only in that functional, from which the others start. The d⁰ molecules of Cr, Ru and Os were tested too, unless a doubt says otherwise, but are taken as open shells only where all four functionals prefer that by 8 kJ/mol or more, since exact exchange favours it. Other singlet molecules are restricted and untested. r²SCAN has no exact exchange, and usually puts barriers too low. Spin–orbit coupling is left out, but for the levels of free O, OH and halogen atoms, which are from separate first-order PBE0 runs in our DFT code.", "CCSD(T)": "On restricted Hartree–Fock orbitals with a frozen core, in def2-TZVPP, plus MP2's change on going to def2-QZVPP. It isn't extrapolated to a complete basis. Transition metals' outer s and p shells, and the d shells of Ga to Br and In to I, are correlated in these valence bases with no counterpoise correction, which overbinds their saddles and complexes (by up to 26 kJ/mol, or 39%, in a few tests in MP2).", "thermal_terms": "Ideal gases at 1 bar, of rigid rotors with unscaled harmonic vibrations, each in one conformer. The entropy of modes under about 100 cm⁻¹ is damped by Grimme's formula. All the methods share these terms.", "rates": "Transition-state theory from the free reactants over each saddle, with Eckart's tunnelling. That is in series with their meeting, as hard spheres 5 Å across, and with the products' parting, by detailed balance with such a meeting (or for a single product, with its falling apart at kT/h). They're forward rates, in the limit of high pressure, with any complex in a steady state. An error of 10 kJ/mol changes one eightfold at 300 °C. The shared entropies' error can be tenfold too, and isn't in the spread."}, "known_errors": ["Against measurements on small molecules, ωB97M-V missed three of our five marks. Its reaction enthalpies are off by 7 kJ/mol on average (8%) in 27 cases with no transition metal, which passed, and by 20 (24%) in 14 with one, which missed. Its 16 rates of abstraction are off threefold on average, which passed. Its 12 other rates are off twentyfold, and their changes between like cases by 106%, which missed. The worst are its only two of transition metals: Ti(NMe2)4 with NH3 is ten million times too slow, for no known reason, and Fe(CO)4 with H2, which changes spin, 20,000 times too fast. Its 20 activation energies are off by 7 kJ/mol (42%), which missed. In that order CCSD(T), which lacks that Ti case, is off by 6%, 16%, elevenfold, eightfold and 21%. Four more cases have no calculated rate. Nearly all the rates are of silanes and germanes, and none is of Mo, W, Ru, Rh or Ir, nor of an exchange between centres, a silylation, an addition to an oxo or a transfer of O.", "In 47 random cases with a rate, most of them small, a separate search from other random starts gave one over ten times higher in 1 (2%), by 300,000 times, and over ten times lower in 2.", "DFT refines only the potential's lowest saddle for a stage, unless that fails. "], "molecules": {"MoOCl3": {"spin": "doublet", "charges_e": ["Mo +0.76"], "dipole_D": 0.93, "symmetry_number": 1}, "HI": {"spin": "singlet", "reacting_bonds": ["H–I 1.61 Å, order 0.99"], "dipole_D": 0.51, "symmetry_number": 1}, "Mo(OH)Cl3I": {"spin": "doublet", "reacting_bonds": ["Mo–I 2.55 Å, order 1.27", "H–O 0.97 Å, order 0.92"], "charges_e": ["Mo +0.67"], "dipole_D": 1.0, "symmetry_number": 1}}, "the_parted_bond_in_the_product": "H–I 4.20 Å, order 0.00", "reaction_enthalpy_at_298_K_kJ_mol": {"ωB97M-V": 8.9, "PW6B95-D3(BJ)": -10.0, "PBE0-D3(BJ)": -12.4, "r²SCAN-D4": -12.6, "CCSD(T)": 9.1, "range": "21.7 kJ/mol, 205% of their mean size", "signs": "differ"}, "of_which_zero_point_kJ_mol": 15.5, "reaction_entropy_at_298_K_J_mol_K": -150.4, "ωB97M-V_reaction_free_energy_at_1_bar_kJ_mol": {"100 °C": 65.1, "200 °C": 80.1, "300 °C": 95.0, "400 °C": 109.7}, "paths": [{"whole_spin": "doublet", "tries": 192, "path": "The lowest found. A lower one may exist.", "stages": [{"saddle_between": "the reactants' complex and the product, by descents in DFT", "imaginary_mode_cm-1": "1400i", "enthalpy_over_the_free_reactants_at_298_K_kJ_mol": {"ωB97M-V": 57.6, "PW6B95-D3(BJ)": 44.2, "PBE0-D3(BJ)": 34.3, "r²SCAN-D4": 31.7, "CCSD(T)": 52.5, "range": "25.9 kJ/mol, 59% of their mean size", "signs": "agree"}, "of_which_zero_point_kJ_mol": -0.7, "entropy_at_298_K_J_mol_K": -159.5, "parting": ["H–I 1.89 Å, order 0.50"], "forming": ["Mo–I 2.90 Å, order 0.67", "H–O 1.25 Å, order 0.38"], "charge_on_the_first_reactants_atoms_e": -0.01, "spin_on_them": 0.99, "structure_Å": "Mo 0.00 0.00 0.00; Cl -0.44 1.26 1.81; Cl 1.89 -0.82 0.88; Cl -1.87 -1.21 0.23; O 0.09 1.19 -1.24; I 0.57 -1.52 -2.40; H 0.33 0.33 -2.11"}]}], "rates": {"°C": [100, 200, 300, 400], "log10_rate_constant_cm3_per_molecule_and_s": {"ωB97M-V": [-22.2, -20.6, -19.4, -18.6], "PW6B95-D3(BJ)": [-20.3, -19.1, -18.2, -17.5], "PBE0-D3(BJ)": [-19.0, -18.0, -17.3, -16.8], "r²SCAN-D4": [-18.6, -17.7, -17.1, -16.6], "CCSD(T)": [-21.5, -20.0, -19.0, -18.2], "range": [3.6, 2.9, 2.3, 2.0]}, "ωB97M-V_log10_chance_per_collision": [-12.6, -11.0, -9.9, -9.1], "ωB97M-V_limited_at_300_°C_by": "a saddle", "ωB97M-V_tunnelling_factor_at_the_highest_saddle": [4.2, 2.3, 1.8, 1.5]}, "doubts": ["A single product has to lose its energy in collisions, so at a reactor's low pressure the rate can be far lower, or the product may fall apart in another way."], "run_times": ["search over shapes, conformers and spins, with the learned potential OrbMol-v2, 3 runs (2 to 7 atoms): 7 to 20 s each on 4 vCPUs (AMD EPYC, Intel Xeon).", "ωB97X-D3(BJ) relaxations and vibrations, and single points in four functionals, in PySCF, 2 runs (5 to 7 atoms): 859 to 5,564 s each on 16 vCPUs (AMD EPYC).", "ωB97X-D3(BJ) relaxations and vibrations, and single points in four functionals, in PySCF (2 atoms): 11 s on 4 vCPUs (AMD EPYC).", "search for a reaction's path, with the learned potential OrbMol-v2, 2 runs (7 atoms): 119 to 179 s each on 16 vCPUs (AMD EPYC).", "ωB97X-D3(BJ) saddle search and vibrations, and single points in four functionals, in PySCF (7 atoms): 2,136 s on 8 vCPUs (AMD EPYC).", "CCSD(T) in a triple-zeta basis, and MP2 in that and a quadruple-zeta one, in PySCF, 3 runs (5 to 7 atoms): 1,049 to 14,017 s each on 16 vCPUs (AMD EPYC).", "CCSD(T) in a triple-zeta basis, and MP2 in that and a quadruple-zeta one, in PySCF (2 atoms): 5 s on 4 vCPUs (AMD EPYC)."]}